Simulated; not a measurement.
{"material": "P-4m2 Si₃Ge(112) [diamond structure (110)] on P-4m2 CdZnTe₂(100) [zincblende (110)]", "family": "junctions of semiconductors and insulators", "design": {"substrate": "CdZnTe2", "film": "Si3Ge", "fit": 1}, "method": "One abrupt interface between two stoichiometric slabs in vacuum, at 0 K, with the film strained to the substrate. Indices are on the axes of each space group's standard setting. Each crystal was relaxed beforehand in r²SCAN+rVV10 in VASP. The learned potential PET-MAD ranked its faces and endings, and with D3 chose the arrangement, and but for magnetic metals and some other magnets set the film's thinning and inner displacements and each slab's far face, which DFT holds as they are. r²SCAN+rVV10 in our DFT code (PAW, 480 eV, dipole correction) relaxed up to 6 Å on each side of the interface, and the same atoms of each slab alone, for up to three pairs of endings. The values are those of the pair with the highest work of separation less the cost of its two cuts, which is the potential's less what the bare slabs gain in DFT. Band edges are those of the unstrained bulk crystals in HSE06, plus any spin–orbit shift from r²SCAN in VASP, lined up by the atoms' potentials in each slab's middle, and followed to the interface along any field there.", "check_against_measurements": {"summary": "The valence offsets were compared with published measurements on 103 pairs, whatever face was measured, and the conduction offsets on 40, many of them derived from measured gaps. They were 0.91 and 0.93 eV off (root mean square). Half of the valence offsets were within 0.38 eV, but 19 missed by over 1 eV, and the worst by 3.9 eV. Sorted afterwards, those with a face that is said to be made neutral by a partly filled plane, or with a warning of a field, did no better than predicting no change, and those with a gap of over 6 eV were about 1.2 eV off. The work and the dipole are unchecked. About a fifth of the library was added after this comparison: most of its magnets, ordered alloys and semimetals, every crystal of over 24 atoms, and those with Pr, Nd or a noble gas.", "properties": {"valence offset": {"bar": "missed, with a mean error in a change of 0.92 eV, against a bar of 0.35 and 1.76 for predicting no change", "least_change_taken_as_resolved": "0.95 eV"}, "conduction offset": {"bar": "missed, with a mean error in a change of 0.70 eV, against a bar of 0.35 and 1.42 for predicting no change", "least_change_taken_as_resolved": "0.95 eV"}}}, "warnings": ["Under this face, CdZnTe₂'s ordered cell has planes with unlike shares of Cd and Zn, where a random alloy's are alike. So its bare levels and the values belong to this ordering and ending, and needn't be the alloy's.", "CdZnTe₂ is a small ordered cell, which stands for a crystal whose mixed atoms are usually disordered. Its gap and band edges may differ from a random one's by a few tenths of an eV.", "Si₃Ge is a small ordered cell, which stands for a crystal whose mixed atoms are usually disordered. Its gap and band edges may differ from a random one's by a few tenths of an eV.", "Nothing tests how far the two crystals would react in time, or whether this interface could be grown. Other faces, endings or oxygen contents can give very different values."], "caution": "Some of these results are doubtful; see the notes after them.", "substrate": {"formula": "CdZnTe2", "space_group": "P-4m2", "lattice_lengths_A": [4.431, 4.431, 6.381], "face": "(100)", "cells_in_the_ending": 1, "outer_planes_before_relaxing": "ZnTe, CdTe at 2.2 Å", "on_the_relaxed_bare_face": "each element's outermost atom lies at a depth of 0.0 Å for Te, 0.8 Å for Zn and 2.3 Å for Cd", "hse06_gap_eV": 1.53, "r2scan_rvv10_gap_without_spin_orbit_coupling_eV": 1.36, "spin_orbit_coupling_included": true, "bare_ionisation_energy_eV": 5.42, "bare_electron_affinity_eV": 3.89}, "film": {"formula": "Si3Ge", "space_group": "P-4m2", "lattice_lengths_A": [3.868, 3.868, 5.496], "face": "(112)", "cells_in_the_ending": 1, "outer_planes_before_relaxing": "Si₃Ge, Si₃Ge at 2.0 Å", "on_the_relaxed_bare_face": "each element's outermost atom lies at a depth of 0.0 Å for Ge and 0.3 Å for Si", "note": "The lattice lengths are the unstrained crystal's, and the bare levels the strained film's.", "hse06_gap_eV": 0.82, "r2scan_rvv10_gap_without_spin_orbit_coupling_eV": 0.47, "spin_orbit_coupling_included": true, "bare_ionisation_energy_eV": 5.23, "bare_electron_affinity_eV": 4.41}, "fit": "2 cells of Si₃Ge(112) on 3 of CdZnTe₂(100), with [11-1] along [011], in 84.8 Å² and 164 atoms; the film is strained by +0.9% and −0.9% in the plane and +0.1% along its normal", "values": {"valence_offset_eV": 0.73, "conduction_offset_eV": 0.02, "work_of_separation_J_per_m2": 1.21, "shortest_distance_across_A": 2.32, "interface_dipole_eV": 0.54, "alignment": "between types I and II, as the two conduction edges are nearly level"}, "standard_errors": {}, "definitions": {"valence_offset_eV": "The film's valence edge less the substrate's.", "conduction_offset_eV": "The film's conduction edge less the substrate's.", "work_of_separation_J_per_m2": "The energy to part the interface into two relaxed slabs, with the film still strained.", "shortest_distance_across_A": "The shortest distance between an atom of the substrate and one of the film.", "interface_dipole_eV": "How far joining raises the film's levels against the substrate's, from where a common vacuum level puts them."}, "search": ["the learned potential PET-MAD, with D3's dispersion, relaxed 32 placings of 2 pairs of endings, and has a work of separation of 1.18 J/m² for this one", "CdZnTe₂ ends, before relaxing and in one cell of its face, in ZnTe, CdTe at 2.2 Å", "Si₃Ge ends, before relaxing and in one cell of its face, in Si₃Ge, Si₃Ge at 2.0 Å", "CdZnTe₂'s indices are on its ordered cell's axes, and its (100) is the (110) face of its parent zincblende", "Si₃Ge's indices are on its ordered cell's axes, and its (112) is the (110) face of its parent diamond structure", "the far face of Si₃Ge, away from the interface, is capped with hydrogen, which the count of atoms includes"], "other_endings": ["in the same DFT with CdZnTe₂ ending in CdTe, ZnTe at 2.2 Å, which ranks 0.08 J/m² behind: valence offset +0.75 eV, conduction offset +0.05 eV, dipole +0.66 eV and work of separation 1.13 J/m², with a bare ionisation energy of 5.32 eV for CdZnTe₂ and Si–Cd nearest across (its joined cell's furthest atom, of Cd, moved 1.16 Å; less sure, for states deep in a bare slab's gap and the start of a reaction or of mixing)"], "bonding": "shortest distance across 2.32 Å (Si–Zn, the film's atom first); contacts within 1.17 times their covalent radii and 0.7 Å of both atoms' shortest: Si–Zn 3.5 per nm² at 2.32–2.38 Å, Ge–Zn 1.2 per nm² at 2.47 Å, Si–Te 3.5 per nm² at 2.51–2.71 Å, Ge–Te 1.2 per nm² at 2.66 Å", "structure": {"cell_A": [[4.431, 6.381, 0.0], [-8.861, 6.381, 0.0], [0.0, 0.0, 60.48]], "symbols": "Cd Te Zn Te Cd Te Zn Te Cd Te Zn Te Cd Te Zn Te Cd Te Zn Te Cd Te Zn Te Cd Te Zn Te Cd Te Zn Te Cd Te Zn Te Cd Te Zn Te Cd Te Zn Te Cd Te Zn Te Cd Te Zn Te Cd Te Zn Te Cd Te Zn Te Si Ge Si Si Si Ge Si Si Si Ge Si Si Si Ge Si Si Si Ge Si Si Si Ge Si Si Si Ge Si Si Si Ge Si Si Si Ge Si Si Si Ge Si Si Si Ge Si Si Si Ge Si Si H H H H Si Ge Si Si Si Ge Si Si Si Ge Si Si Si Ge Si Si Si Ge Si Si Si Ge Si Si Si Ge Si Si Si Ge Si Si Si Ge Si Si Si Ge Si Si Si Ge Si Si Si Ge Si Si H H H H", "substrate_atoms": 60, "positions_from_the_learned_potential_A": [[-4.43, 5.92, 8.6], [-2.22, 10.85, 7.89], [-2.22, 9.61, 10.19], [-4.43, 8.13, 10.25], [-4.43, 6.38, 12.45], [-2.22, 11.03, 12.45], [-2.22, 9.57, 14.67], [-4.43, 8.11, 14.67], [-4.43, 6.38, 16.89], [-2.22, 11.03, 16.89], [-2.22, 9.57, 19.1], [-4.43, 8.11, 19.1], [-4.43, 6.38, 21.32], [-2.22, 11.03, 21.32], [-2.26, 9.56, 23.53], [-4.43, 8.03, 23.65], [-4.49, 6.36, 25.95], [-2.21, 10.94, 25.87], [-2.31, 10.64, 28.52], [-4.19, 7.88, 28.44], [-4.43, 12.3, 8.6], [2.21, 4.46, 7.89], [2.21, 3.23, 10.19], [-0.0, 1.75, 10.25], [0.0, 0.0, 12.45], [2.22, 4.65, 12.45], [2.22, 3.19, 14.67], [0.0, 1.73, 14.67], [0.0, 0.0, 16.89], [2.22, 4.65, 16.89], [2.22, 3.19, 19.1], [0.0, 1.73, 19.1], [0.0, 0.0, 21.32], [2.22, 4.65, 21.32], [-6.62, 9.47, 23.42], [-0.01, 1.74, 23.5], [-4.38, 12.67, 25.61], [2.16, 4.78, 25.44], [1.8, 4.05, 27.86], [0.24, 1.87, 27.66], [-0.0, 5.92, 8.6], [-2.22, 4.46, 7.89], [-2.22, 3.23, 10.19], [-0.0, 8.13, 10.25], [0.0, 6.38, 12.45], [-2.22, 4.65, 12.45], [-2.22, 3.19, 14.67], [-0.0, 8.11, 14.67], [0.0, 6.38, 16.89], [-2.22, 4.65, 16.89], [-2.22, 3.19, 19.1], [-0.0, 8.11, 19.1], [0.0, 6.38, 21.32], [-2.22, 4.65, 21.32], [-2.23, 3.2, 23.49], [-0.03, 8.16, 23.51], [-0.16, 6.49, 25.71], [-2.26, 4.67, 25.69], [-1.96, 3.33, 27.94], [1.08, 7.38, 28.06], [1.14, 4.79, 51.37], [1.2, 7.16, 51.36], [-1.05, 3.95, 51.34], [-1.01, 1.6, 51.34], [-2.17, 4.77, 49.45], [2.28, 3.98, 49.45], [0.07, 0.78, 49.43], [0.09, 7.99, 49.42], [-1.06, 1.57, 47.52], [-1.04, 3.97, 47.51], [1.17, 7.16, 47.5], [1.2, 4.8, 47.48], [0.05, 7.95, 45.58], [0.07, 0.78, 45.57], [2.27, 3.96, 45.56], [-2.13, 4.78, 45.55], [1.16, 4.77, 43.64], [1.18, 7.17, 43.63], [-1.04, 3.97, 43.62], [-1.01, 1.6, 43.61], [-2.16, 4.78, 41.7], [2.29, 3.98, 41.69], [0.07, 0.79, 41.68], [0.1, 7.99, 41.66], [-1.04, 1.59, 39.76], [-1.03, 3.99, 39.75], [1.18, 7.17, 39.74], [1.21, 4.81, 39.72], [0.07, 7.98, 37.82], [0.09, 0.81, 37.81], [2.29, 3.99, 37.8], [-2.11, 4.81, 37.78], [1.18, 4.8, 35.88], [1.2, 7.2, 35.87], [-1.02, 4.0, 35.86], [-0.99, 1.63, 35.84], [-2.09, 4.78, 33.92], [2.24, 4.03, 33.88], [0.03, 0.82, 33.87], [0.18, 8.01, 33.88], [-1.03, 1.64, 31.88], [-1.1, 4.03, 31.85], [1.15, 7.21, 31.88], [1.19, 4.85, 31.85], [-0.23, 8.03, 30.09], [0.47, 0.85, 30.09], [2.55, 4.11, 30.06], [-2.38, 4.65, 29.88], [1.86, 4.29, 52.58], [0.46, 7.7, 52.59], [-1.77, 4.41, 52.57], [-0.28, 1.12, 52.55], [-3.3, 7.98, 51.37], [-3.24, 10.35, 51.36], [-5.48, 7.14, 51.34], [-5.44, 4.79, 51.34], [-6.6, 7.96, 49.45], [-2.15, 7.17, 49.45], [-4.36, 3.97, 49.43], [-4.34, 11.18, 49.42], [-5.49, 4.76, 47.52], [-5.47, 7.16, 47.51], [-3.26, 10.35, 47.5], [-3.23, 7.99, 47.48], [-4.38, 11.14, 45.58], [-4.36, 3.97, 45.57], [-2.16, 7.15, 45.56], [-6.56, 7.97, 45.55], [-3.27, 7.96, 43.64], [-3.25, 10.36, 43.63], [-5.47, 7.16, 43.62], [-5.45, 4.79, 43.61], [-6.59, 7.97, 41.7], [-2.14, 7.17, 41.69], [-4.36, 3.98, 41.68], [-4.33, 11.18, 41.66], [-5.47, 4.78, 39.76], [-5.46, 7.18, 39.75], [-3.25, 10.36, 39.74], [-3.22, 8.0, 39.72], [-4.36, 11.17, 37.82], [-4.34, 4.0, 37.81], [-2.14, 7.18, 37.8], [-6.54, 8.0, 37.78], [-3.25, 7.99, 35.88], [-3.23, 10.39, 35.87], [-5.45, 7.19, 35.86], [-5.42, 4.82, 35.84], [-6.63, 8.0, 33.98], [-2.04, 7.18, 33.97], [-4.3, 3.98, 33.95], [-4.38, 11.21, 33.92], [-5.47, 4.75, 32.1], [-5.36, 7.13, 32.19], [-3.24, 10.4, 32.06], [-3.18, 8.01, 32.08], [-4.07, 11.22, 30.02], [-4.72, 4.04, 29.97], [-2.37, 6.99, 30.11], [-6.16, 8.16, 30.26], [-2.57, 7.48, 52.58], [-3.98, 10.89, 52.59], [-6.21, 7.6, 52.57], [-4.71, 4.31, 52.55]], "relaxed_positions_A": [[-4.43, 5.92, 8.6], [-2.22, 10.85, 7.89], [-2.22, 9.61, 10.19], [-4.43, 8.13, 10.25], [-4.43, 6.38, 12.45], [-2.22, 11.03, 12.45], [-2.22, 9.57, 14.67], [-4.43, 8.11, 14.67], [-4.43, 6.38, 16.89], [-2.22, 11.03, 16.89], [-2.22, 9.57, 19.1], [-4.43, 8.11, 19.1], [-4.43, 6.38, 21.32], [-2.22, 11.03, 21.32], [-2.26, 9.55, 23.53], [-4.43, 8.01, 23.65], [-4.52, 6.32, 25.98], [-2.23, 10.9, 25.87], [-2.27, 10.66, 28.55], [-4.23, 7.85, 28.43], [-4.43, 12.3, 8.6], [2.21, 4.46, 7.89], [2.21, 3.23, 10.19], [-0.0, 1.75, 10.25], [0.0, 0.0, 12.45], [2.22, 4.65, 12.45], [2.22, 3.19, 14.67], [0.0, 1.73, 14.67], [0.0, 0.0, 16.89], [2.22, 4.65, 16.89], [2.22, 3.19, 19.1], [0.0, 1.73, 19.1], [0.0, 0.0, 21.32], [2.22, 4.65, 21.32], [-6.61, 9.47, 23.44], [-0.01, 1.73, 23.5], [-4.37, 12.65, 25.62], [2.16, 4.78, 25.43], [1.8, 4.01, 27.85], [0.24, 1.85, 27.64], [-0.0, 5.92, 8.6], [-2.22, 4.46, 7.89], [-2.22, 3.23, 10.19], [-0.0, 8.13, 10.25], [0.0, 6.38, 12.45], [-2.22, 4.65, 12.45], [-2.22, 3.19, 14.67], [0.0, 8.11, 14.67], [0.0, 6.38, 16.89], [-2.22, 4.65, 16.89], [-2.22, 3.19, 19.1], [0.0, 8.11, 19.1], [0.0, 6.38, 21.32], [-2.22, 4.65, 21.32], [-2.22, 3.21, 23.51], [-0.02, 8.15, 23.5], [-0.15, 6.51, 25.74], [-2.25, 4.69, 25.67], [-1.92, 3.37, 27.94], [1.09, 7.4, 28.07], [1.14, 4.79, 51.38], [1.2, 7.17, 51.37], [-1.04, 3.96, 51.35], [-1.01, 1.61, 51.35], [-2.16, 4.77, 49.46], [2.28, 3.98, 49.46], [0.07, 0.78, 49.44], [0.09, 7.99, 49.43], [-1.06, 1.57, 47.53], [-1.03, 3.97, 47.52], [1.17, 7.16, 47.51], [1.2, 4.8, 47.49], [0.05, 7.96, 45.59], [0.07, 0.78, 45.58], [2.28, 3.97, 45.57], [-2.13, 4.79, 45.56], [1.16, 4.77, 43.65], [1.18, 7.17, 43.64], [-1.04, 3.97, 43.63], [-1.01, 1.61, 43.62], [-2.15, 4.78, 41.71], [2.29, 3.99, 41.7], [0.07, 0.79, 41.69], [0.1, 7.99, 41.67], [-1.04, 1.6, 39.77], [-1.02, 4.0, 39.76], [1.18, 7.18, 39.75], [1.21, 4.81, 39.73], [0.07, 7.99, 37.83], [0.09, 0.81, 37.82], [2.3, 4.0, 37.81], [-2.1, 4.82, 37.79], [1.18, 4.8, 35.89], [1.2, 7.2, 35.88], [-1.02, 4.0, 35.86], [-0.99, 1.64, 35.85], [-2.09, 4.78, 33.92], [2.24, 4.03, 33.89], [0.03, 0.82, 33.87], [0.18, 8.01, 33.9], [-1.02, 1.64, 31.88], [-1.08, 4.03, 31.86], [1.15, 7.21, 31.88], [1.19, 4.84, 31.86], [-0.24, 8.05, 30.11], [0.46, 0.83, 30.09], [2.53, 4.1, 30.05], [-2.35, 4.65, 29.89], [1.87, 4.3, 52.59], [0.46, 7.7, 52.6], [-1.77, 4.41, 52.58], [-0.28, 1.13, 52.56], [-3.29, 7.98, 51.38], [-3.23, 10.36, 51.37], [-5.47, 7.15, 51.35], [-5.44, 4.8, 51.35], [-6.59, 7.96, 49.46], [-2.15, 7.17, 49.46], [-4.36, 3.97, 49.44], [-4.34, 11.18, 49.43], [-5.49, 4.76, 47.53], [-5.46, 7.16, 47.52], [-3.26, 10.35, 47.51], [-3.23, 7.99, 47.49], [-4.38, 11.15, 45.59], [-4.36, 3.97, 45.58], [-2.15, 7.16, 45.57], [-6.56, 7.98, 45.56], [-3.27, 7.96, 43.65], [-3.25, 10.36, 43.64], [-5.47, 7.16, 43.63], [-5.44, 4.8, 43.62], [-6.58, 7.97, 41.71], [-2.14, 7.18, 41.7], [-4.36, 3.98, 41.69], [-4.33, 11.18, 41.67], [-5.47, 4.79, 39.77], [-5.45, 7.19, 39.76], [-3.25, 10.37, 39.75], [-3.22, 8.0, 39.73], [-4.36, 11.18, 37.83], [-4.34, 4.0, 37.82], [-2.13, 7.19, 37.81], [-6.54, 8.01, 37.79], [-3.25, 7.99, 35.89], [-3.23, 10.39, 35.88], [-5.45, 7.19, 35.86], [-5.42, 4.83, 35.85], [-6.63, 8.02, 33.99], [-2.05, 7.18, 33.97], [-4.3, 3.99, 33.96], [-4.38, 11.21, 33.93], [-5.46, 4.75, 32.09], [-5.36, 7.13, 32.2], [-3.24, 10.41, 32.05], [-3.19, 8.01, 32.08], [-4.09, 11.2, 29.99], [-4.69, 4.05, 29.96], [-2.37, 7.0, 30.11], [-6.19, 8.15, 30.27], [-2.56, 7.49, 52.59], [-3.97, 10.89, 52.6], [-6.2, 7.6, 52.58], [-4.71, 4.32, 52.56]], "largest_force_eV_per_A": 0.025}, "notes_on_the_results": {"warnings": ["Alone, the slab of Si₃Ge has states deep in its gap, as a face that isn't fully reconstructed does. Its bare levels, the dipole and the work may therefore be far from a real surface's, and so may the line-up where the crystals hardly bond.", "The joined cell has rearranged, moving an atom of Te in CdZnTe₂ by 1.3 Å, and another search could end elsewhere."]}, "run_times": ["structure search with the learned potential PET-MAD and D3 (164 atoms): 389 s on 16 vCPUs (AMD EPYC).", "r²SCAN+rVV10 potentials and edges of a bulk crystal in our DFT code, 2 runs (4 atoms): 4 to 5 s each on 16 vCPUs (AMD EPYC).", "HSE06 band edges of a bulk crystal in our DFT code, 2 runs (4 atoms): 7 to 8 s each on 16 vCPUs (AMD EPYC).", "r²SCAN+rVV10 relaxation of a slab in our DFT code, 5 runs (60 to 164 atoms): 37 to 372 s each on 16 vCPUs (AMD EPYC).", "r²SCAN+rVV10 single point of a slab in our DFT code, 5 runs (60 to 164 atoms): 49 to 309 s each on 16 vCPUs (AMD EPYC)."]}